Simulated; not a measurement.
{"formula": "LaAg3Ga2", "space_group": "Cmmm", "property": "Bader charges", "method": {"name": "r²SCAN, with Bader's analysis of the density", "program": "our DFT code", "known_error": "In our tests on over 100 crystals, our DFT code's and VASP's mean charges of an element differed by 0.01 e in the median, and by about 0.3 e at most, in perchlorates, where our DFT code's match a calculation with all the electrons."}, "notes": ["A Bader charge is not an oxidation state: in a salt it's usually smaller, and in an alloy it also counts how the atoms share the space.", "Our own script averages the atoms' charges, and gives any maximum of the density on a bond between two like atoms of a non-metal or metalloid to those atoms.", "Electrons between the atoms, as in an electride, count as an atom's unless the density has a maximum there."], "values": {"mean_charges_e": {"La": 1.54, "Ag": -0.44, "Ga": -0.11}, "mean_basin_volumes_Å3": {"La": 23.2, "Ag": 20.0, "Ga": 18.7}}, "structure": {"cell": {"a": 5.481, "b": 9.727, "c": 4.521}, "sites": [["La", "2a", 0, 0, 0], ["Ag", "2c", 0.5, 0, 0.5], ["Ag", "4i", 0, 0.3256, 0], ["Ga", "4f", 0.25, 0.25, 0.5]], "relaxed_in": "r²SCAN", "starting_structure": "a guess, made by putting other elements into another crystal's structure, and relaxing or resizing it with learned potentials"}, "ground_state": {"method": "r²SCAN", "program": "our DFT code", "energy_above_hull_meV_per_atom": 77, "magnetic_order": "none"}, "run_times": {"this_property": ["Our DFT code, r²SCAN single point with Bader charges (6 atoms, 768 k-points): 28 s on 4 vCPUs (AMD EPYC)."]}}